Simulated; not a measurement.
{"formula": "Mg2AlO2(BO3)", "space_group": "Pbam", "property": "phonon spectrum", "method": {"name": "harmonic phonons by finite displacements in r²SCAN", "program": "The DFT code for the forces and phonopy 4.13 for the interpolation, with our own scripts for the force constants and sums", "known_error": "In our tests of r²SCAN on insulators without moments, the highest optical frequency at Γ, without any longitudinal shift, was typically 1.3% from the measured one (91 crystals) and the entropy at 298 K 1.2% (62), with nine in ten within about 6 and 4%, but one soft polar mode was 30% too low."}, "notes": ["The force constants are from frozen waves at 10 distinct wavevectors, on a superlattice that is at least 11 Å across.", "The LO–TO splitting is from Born charges and ε∞ found by perturbation theory with r²SCAN.", "The optical frequencies at Γ are without the shift of the longitudinal modes.", "The sums over the modes are given whether or not the crystal survives to each temperature, and leave out anharmonicity and thermal expansion.", "An instability between the calculated wavevectors could be missed, as could a weak one to a uniform strain.", "The Debye temperature is that of a Debye spectrum with the same mean frequency, and can lie far from the usual one, which rests on the sound waves.", "The dispersion's lines are in the reciprocal axes of the conventional cell, and run from Γ up to the wave that doubles the primitive cell. A point with * is interpolated, which is least sure for the lowest branches, and can make a real mode imaginary. At ζ = 0 the longitudinal modes have their shift for that direction. Only the lowest and the highest modes are listed, and … stands for the rest.", "Wavevectors q are in the reciprocal axes of the conventional cell.", "The remaining notes are on the crystal's structure and ground state.", "The gap in r²SCAN is typically 20 to 30% too narrow, by our tests."], "structure": {"cell": {"a": 9.192, "b": 12.071, "c": 2.899}, "sites": [["Mg", "2a", 0, 0, 0], ["Mg", "2d", 0, 0.5, 0.5], ["Mg", "4g", 0.0014, 0.2794, 0], ["Al", "4h", 0.2392, 0.8857, 0.5], ["B", "4h", 0.2316, 0.14, 0.5], ["O", "4g", 0.1149, 0.8573, 0], ["O", "4g", 0.1261, 0.4232, 0], ["O", "4h", 0.12, 0.6418, 0.5], ["O", "4h", 0.1545, 0.0412, 0.5], ["O", "4h", 0.1574, 0.24, 0.5]], "relaxed_in": "r²SCAN", "starting_structure": "a guess, made by putting other elements into another crystal's structure, and relaxing or resizing it with learned potentials"}, "values": {"has_imaginary_modes": false, "highest_frequency_cm-1": 1432, "optical_frequencies_at_gamma_cm-1": [89, 124, 142, 161, 170, 173, 184, 192, 214, 217, 219, 219, 228, 233, 234, 241, 246, 256, 258, 267, 271, 280, 296, 297, 300, 302, 311, 325, 327, 328, 333, 347, 348, 354, 357, 360, 360, 364, 367, 373, 373, 375, 378, 386, 389, 392, 393, 395, 402, 405, 414, 416, 419, 421, 421, 432, 442, 444, 457, 459, 471, 483, 492, 497, 497, 498, 500, 501, 524, 562, 562, 597, 604, 614, 620, 628, 631, 651, 655, 664, 668, 680, 681, 697, 698, 698, 698, 699, 713, 716, 719, 721, 743, 968, 972, 974, 980, 1268, 1279, 1306, 1352, 1353, 1355, 1371, 1414], "highest_longitudinal_frequency_at_gamma_cm-1": 1432, "frequencies_at_zone_boundary_cm-1": {"q = (0, 1/2, 0)": [53, 53, 92, 92, 142, 142, 145, 145, 157, 157, 205, 205, 217, 217, 231, 231, 233, 233, 243, 243, 253, 253, 267, 267, 292, 292, 299, 299, 303, 303, 327, 327, 338, 338, 347, 347, 359, 359, 366, 366, 371, 371, 374, 374, 378, 378, 388, 388, 392, 392, 393, 393, 411, 411, 417, 417, 418, 418, 445, 445, 459, 459, 471, 471, 484, 484, 497, 497, 500, 500, 526, 526, 588, 588, 597, 597, 621, 621, 639, 639, 656, 656, 685, 685, 693, 693, 698, 698, 699, 699, 703, 703, 713, 713, 741, 741, 971, 971, 976, 976, 1293, 1293, 1348, 1348, 1360, 1360, 1400, 1400], "q = (1/2, 0, 0)": [79, 79, 108, 108, 118, 118, 173, 173, 175, 175, 191, 191, 200, 200, 206, 206, 233, 233, 245, 245, 255, 255, 290, 290, 293, 293, 302, 302, 313, 313, 323, 323, 330, 330, 335, 335, 342, 342, 362, 362, 364, 364, 366, 366, 373, 373, 376, 376, 393, 393, 398, 398, 417, 417, 417, 417, 425, 425, 455, 455, 468, 468, 498, 498, 499, 499, 499, 499, 501, 501, 531, 531, 553, 553, 570, 570, 631, 631, 637, 637, 661, 661, 665, 665, 680, 680, 698, 698, 698, 698, 716, 716, 721, 721, 760, 760, 970, 970, 977, 977, 1278, 1278, 1300, 1300, 1392, 1392, 1422, 1422], "q = (1/2, 1/2, 0)": [89, 89, 97, 97, 138, 138, 142, 142, 178, 178, 202, 202, 226, 226, 231, 231, 234, 234, 238, 238, 241, 241, 254, 254, 293, 293, 299, 299, 302, 302, 304, 304, 331, 331, 351, 351, 357, 357, 362, 362, 367, 367, 370, 370, 381, 381, 385, 385, 394, 394, 407, 407, 414, 414, 417, 417, 418, 418, 445, 445, 481, 481, 482, 482, 499, 499, 499, 499, 514, 514, 528, 528, 556, 556, 557, 557, 630, 630, 638, 638, 656, 656, 664, 664, 698, 698, 698, 698, 699, 699, 707, 707, 729, 729, 753, 753, 973, 973, 975, 975, 1287, 1287, 1298, 1298, 1402, 1402, 1408, 1408], "q = (0, 0, 1/2)": [226, 236, 236, 250, 250, 253, 255, 260, 267, 268, 270, 278, 284, 290, 296, 300, 303, 307, 310, 313, 314, 314, 315, 315, 324, 336, 341, 341, 344, 358, 367, 369, 371, 372, 380, 380, 382, 391, 396, 410, 410, 411, 419, 421, 424, 425, 427, 430, 430, 438, 438, 446, 454, 455, 458, 463, 469, 472, 479, 490, 494, 497, 506, 507, 532, 534, 536, 540, 552, 553, 556, 559, 562, 582, 583, 590, 591, 592, 603, 612, 631, 634, 642, 648, 650, 653, 658, 659, 662, 665, 668, 669, 792, 792, 793, 796, 947, 949, 955, 957, 1219, 1222, 1231, 1234, 1285, 1294, 1301, 1304], "q = (1/2, 1/2, 1/2)": [229, 229, 234, 234, 262, 262, 268, 268, 271, 271, 273, 273, 287, 287, 290, 290, 307, 307, 307, 307, 318, 318, 321, 321, 328, 328, 334, 334, 351, 351, 357, 357, 379, 379, 386, 386, 398, 398, 401, 401, 407, 407, 422, 422, 426, 426, 432, 432, 434, 434, 438, 438, 444, 444, 446, 446, 482, 482, 486, 486, 495, 495, 499, 499, 536, 536, 539, 539, 541, 541, 565, 565, 578, 578, 589, 589, 597, 597, 602, 602, 637, 637, 639, 639, 658, 658, 658, 658, 660, 660, 667, 667, 793, 793, 793, 793, 950, 950, 954, 954, 1221, 1221, 1233, 1233, 1295, 1295, 1297, 1297], "q = (0, 1/2, 1/2)": [231, 231, 236, 236, 260, 260, 261, 261, 269, 269, 280, 280, 287, 287, 295, 295, 303, 303, 303, 303, 316, 316, 319, 319, 331, 331, 333, 333, 359, 359, 366, 366, 372, 372, 375, 375, 401, 401, 402, 402, 404, 404, 417, 417, 423, 423, 425, 425, 435, 435, 447, 447, 458, 458, 462, 462, 466, 466, 478, 478, 497, 497, 508, 508, 535, 535, 541, 541, 547, 547, 558, 558, 565, 565, 586, 586, 595, 595, 616, 616, 631, 631, 644, 644, 653, 653, 661, 661, 663, 663, 666, 666, 792, 792, 795, 795, 948, 948, 956, 956, 1221, 1221, 1232, 1232, 1289, 1289, 1303, 1303], "q = (1/2, 0, 1/2)": [233, 233, 234, 234, 254, 254, 263, 263, 271, 271, 277, 277, 277, 277, 300, 300, 300, 300, 308, 308, 320, 320, 321, 321, 332, 332, 334, 334, 356, 356, 357, 357, 380, 380, 381, 381, 399, 399, 405, 405, 408, 408, 417, 417, 422, 422, 429, 429, 432, 432, 439, 439, 446, 446, 448, 448, 485, 485, 486, 486, 494, 494, 500, 500, 534, 534, 543, 543, 543, 543, 565, 565, 577, 577, 588, 588, 597, 597, 601, 601, 628, 628, 644, 644, 653, 653, 661, 661, 664, 664, 667, 667, 792, 792, 794, 794, 950, 950, 954, 954, 1221, 1221, 1233, 1233, 1295, 1295, 1297, 1297]}, "dispersion_cm-1": {"(ζ, 0, 0)": {"ζ = 0": [0, 0, 0, 89, 124, 143, 161, 170, 173, 184, 192, 214, 217, 219, 219, 228, 234, "…", 1353, 1355, 1371, 1414, 1432], "ζ = 1/4*": [40, 60, 94, 97, 118, 119, 169, 170, 172, 173, 186, 195, 209, 213, 220, "…", 1326, 1374, 1390, 1415, 1429], "ζ = 1/2": [79, 79, 108, 108, 118, 118, 173, 173, 175, 175, 191, 191, 200, 200, 206, 206, 233, 233, 245, 245, 255, 255, 290, 290, 293, 293, 302, 302, 313, 313, "…", 977, 977, 1278, 1278, 1300, 1300, 1392, 1392, 1422, 1422]}, "(0, ζ, 0)": {"ζ = 0": [0, 0, 0, 89, 124, 143, 161, 170, 173, 184, 192, 214, 217, 219, 223, 228, 233, "…", 1353, 1355, 1357, 1386, 1414], "ζ = 1/4*": [27, 46, 72, 76, 133, 137, 147, 156, 166, 197, 203, 210, 211, 216, 223, "…", 1350, 1357, 1360, 1390, 1410], "ζ = 1/2": [53, 53, 92, 92, 142, 142, 145, 145, 157, 157, 205, 205, 217, 217, 231, 231, 233, 233, 243, 243, 253, 253, 267, 267, 292, 292, 299, 299, 303, 303, "…", 976, 976, 1293, 1293, 1348, 1348, 1360, 1360, 1400, 1400]}, "(0, 0, ζ)": {"ζ = 0": [0, 0, 0, 89, 124, 143, 161, 170, 173, 184, 192, 214, 217, 219, 219, 229, 233, "…", 1352, 1353, 1355, 1371, 1414], "ζ = 1/4*": [132, 139, 211, 213, 221, 226, 227, 233, 234, 237, 244, 256, 257, 267, 269, "…", 1279, 1310, 1320, 1331, 1348], "ζ = 1/2": [226, 236, 236, 249, 250, 253, 255, 260, 267, 268, 270, 278, 284, 291, 296, "…", 1234, 1285, 1294, 1301, 1304]}}, "density_of_states": {"bin_width_cm-1": 100, "percent_of_modes": [1, 4, 15, 22, 18, 11, 13, 5, 0, 4, 0, 0, 4, 3, 0]}, "mean_frequency_cm-1": 519, "mean_frequency_by_element_cm-1": {"Mg": 362, "Al": 400, "B": 920, "O": 526}, "debye_temperature_of_the_mean_frequency_K": 996, "widest_gap_cm-1": 238, "branch_groups": [{"branches": 96, "range_cm-1": [0, 811], "kinetic_energy_percent": {"O": 56, "Mg": 25, "Al": 12}}, {"branches": 4, "range_cm-1": [947, 981], "kinetic_energy_percent": {"O": 98}}, {"branches": 8, "range_cm-1": [1219, 1432], "kinetic_energy_percent": {"B": 72, "O": 27}}], "zero_point_energy_meV_per_atom": 96.6, "vibrational_free_energy_meV_per_atom": {"50 K": 97, "100 K": 96, "200 K": 93, "298 K": 84, "600 K": 26, "1000 K": -102}, "vibrational_entropy_J_per_K_mol_atoms": {"50 K": 0.1, "100 K": 1.3, "200 K": 6.1, "298 K": 11.4, "600 K": 24.7, "1000 K": 36.3}, "isochoric_heat_capacity_J_per_K_mol_atoms": {"50 K": 0.5, "100 K": 3.4, "200 K": 11.0, "298 K": 15.7, "600 K": 21.5, "1000 K": 23.6}, "isochoric_specific_heat_at_298_K_J_per_g_K": 0.852, "mean_on_site_force_constant_N_per_m": {"Mg": 210, "Al": 295, "B": 639, "O": 317}, "rms_displacement_along_one_axis_at_298_K_Å": {"Mg": 0.065, "Al": 0.06, "B": 0.061, "O": 0.064}, "rms_displacement_along_one_axis_at_0_K_Å": {"Mg": 0.047, "Al": 0.043, "B": 0.049, "O": 0.05}, "rms_displacement_by_axis_at_298_K_Å": {"Mg": {"a": 0.064, "b": 0.063, "c": 0.066}, "Al": {"a": 0.055, "b": 0.065, "c": 0.058}, "B": {"a": 0.059, "b": 0.059, "c": 0.064}, "O": {"a": 0.061, "b": 0.062, "c": 0.07}}}, "ground_state": {"method": "r²SCAN", "program": "dft", "energy_above_hull_meV_per_atom": 3, "magnetic_order": "none"}, "notes_on_the_results": {"notes": ["The zone's boundary is listed only where a wave doubles the cell. The softest mode there has 48% of its kinetic energy on O, 30% on Mg and 17% on Al, and moves the atoms mostly along c."]}, "run_times": {"this_property": ["r²SCAN single point (36 atoms, 48 k-points): 33 s on 4 vCPUs (Intel Xeon).", "r²SCAN single point, 209 runs: from 7 s (36 atoms, 48 k-points) to 3.0 min (144 atoms, 12 k-points) on 16 vCPUs, summing to 2.5 h.", "r²SCAN DFPT permittivity and Born charges with their ground state (36 atoms, 32 k-points, further k-points of its own for the field's response): 28 s on 16 vCPUs (Intel Xeon).", "phonopy, phonon spectrum and thermal properties from given force constants (36 atoms): 7 s on 4 vCPUs (AMD EPYC).", "phonopy, phonon density of states from given force constants (36 atoms): 3 s on 4 vCPUs (AMD EPYC).", "phonopy, phonon dispersion from given force constants (36 atoms): 2 s on 4 vCPUs (AMD EPYC).", "Together these used 40 vCPU-hours."]}}